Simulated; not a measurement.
{"formula": "Ac(OH)3", "space_group": "P6_3/m", "property": "orbital make-up of the electronic states", "method": {"name": "r²SCAN, with Löwdin's projections of the states", "program": "our DFT code", "known_error": "In our tests on 61 crystals, our DFT code and VASP agreed within 0.05 eV on a centre and 1 point on a share nine times in ten, but another choice of orbitals often changes a share by 10 to 60% of itself, and typically moves a centre by 0.1 eV, or by 0.3 for an early metal's d and 0.7 for a metal's p."}, "notes": ["Our DFT code projects the states on free atoms' orbitals, made orthogonal by Löwdin's method, and our own script averages over energy, so counts and shares are approximate.", "A shell's centre is the mean energy of the middle 80% of its filled states, over all its element's atoms, and its marks are the means around their 10% and 90% points. Its count includes its share of the bonds, so a formally empty shell has one too.", "What a shell has below the lowest energy that is counted, as in the 2s bands of N, O and F, is left out, so its count can be short.", "Energies are from the valence-band top, and states are counted down to −12 eV. A shell may have gaps between its marks, so its centre is a mean and needn't be a level. Weight in a distant band can pull a mark far out, and the centre too.", "The shares of the highest filled and the lowest empty state are means over any states that are degenerate with them. Those within 0.3 eV can differ, since a flatter band nearby can outweigh that state.", "The d shell of Ac is wide enough to take in part of the neighbours' states, so its weight in the filled states can be too high.", "The f shell of Ac is empty in the free atom, so its count is mixed in from other states, and its weight in the filled states depends much on the projection.", "The values leave out spin–orbit coupling.", "The remaining notes are on the crystal's structure and ground state.", "The gap in r²SCAN is typically 20 to 30% too narrow, by our tests."], "caution": "Some of these results are doubtful; see the notes after them.", "structure": {"cell": {"a": 6.736, "c": 4.01}, "sites": [["Ac", "2c", "1/3", "2/3", 0.25], ["O", "6h", 0.3906, 0.0819, 0.25], ["H", "6h", 0.2755, 0.1267, 0.25]], "relaxed_in": "r²SCAN", "starting_structure": "a guess, made by putting other elements into another crystal's structure, and relaxing or resizing it with learned potentials"}, "values": {"filled_shells": {"Ac 6d": {"electrons_per_atom": 1.1, "centre_eV": -2.54, "lower_mark_eV": -5.2, "upper_mark_eV": -1.2}, "Ac 5f": {"electrons_per_atom": 0.4, "centre_eV": -2.25, "lower_mark_eV": -6.0, "upper_mark_eV": -0.6}, "O 2p": {"electrons_per_atom": 4.9, "centre_eV": -2.2, "lower_mark_eV": -5.2, "upper_mark_eV": -0.6}, "H 1s": {"electrons_per_atom": 0.3, "centre_eV": -4.94, "lower_mark_eV": -6.0, "upper_mark_eV": -4.3}}, "shares_within_0.3_eV_of_the_valence_band_top_percent": {"O 2p": 95, "Ac 5f": 2, "the rest": 4}, "shares_within_0.3_eV_of_the_conduction_band_bottom_percent": {"H 1s": 31, "O 2p": 12, "Ac 5f": 2, "Ac 6d": 1, "the rest": 53}, "shares_of_the_highest_filled_state_percent": {"O 2p": 97, "the rest": 3}, "shares_of_the_lowest_empty_state_percent": {"H 1s": 30, "O 2p": 10, "Ac 5f": 2, "Ac 6d": 1, "the rest": 57}}, "ground_state": {"method": "r²SCAN", "program": "our DFT code", "energy_above_hull_meV_per_atom": 0, "magnetic_order": "none"}, "notes_on_the_results": {"notes": ["The rest of the states lies in shells that aren't named, such as most elements' outer s, or in no orbital, as between the atoms. At the conduction-band bottom it is so large that the named shells are a poor description. Most metals' empty p shells aren't projected on, so their neighbours' counts and shares take in part of that weight."]}, "run_times": {"this_property": ["Our DFT code, r²SCAN single point with density of states (14 atoms, 150 k-points, 1,400-point k-mesh for the density of states): 14 s on 16 vCPUs (Intel Xeon)."]}}